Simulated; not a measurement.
{"formula": "FrTlS", "space_group": "Pnma", "property": "orbital make-up of the electronic states", "method": {"name": "r²SCAN+rVV10, with Löwdin's projections of the states", "program": "our DFT code", "known_error": "In our tests on 61 crystals, our DFT code and VASP agreed within 0.05 eV on a centre and 1 point on a share nine times in ten, but another choice of orbitals often changes a share by 10 to 60% of itself, and typically moves a centre by 0.1 eV, or by 0.3 for an early metal's d and 0.7 for a metal's p."}, "notes": ["Our DFT code projects the states on free atoms' orbitals, made orthogonal by Löwdin's method, and our own script averages over energy, so counts and shares are approximate.", "A shell's centre is the mean energy of the middle 80% of its filled states, over all its element's atoms, and its marks are the means around their 10% and 90% points. Its count includes its share of the bonds, so a formally empty shell has one too.", "Energies are from the valence-band top, and states are counted down to −17 eV. A shell may have gaps between its marks, so its centre is a mean and needn't be a level. Weight in a distant band can pull a mark far out, and the centre too.", "The shares of the highest filled and the lowest empty state are means over any states that are degenerate with them. Those within 0.3 eV can differ, since a flatter band nearby can outweigh that state.", "These states are calculated without spin–orbit coupling, which would split Tl 6p.", "The remaining notes are on the crystal's structure and ground state.", "Nearly all the compounds of Fr from which the hull is built are copies of like elements' compounds, so a missing competing phase is likelier than usual.", "The gap in r²SCAN+rVV10 is typically 20 to 30% too narrow, by our tests."], "caution": "Some of these results are doubtful; see the notes after them.", "values": {"filled_shells": {"Tl 6s": {"electrons_per_atom": 1.7, "centre_eV": -4.67, "lower_mark_eV": -6.7, "upper_mark_eV": -0.6}, "Tl 6p": {"electrons_per_atom": 1.3, "centre_eV": null, "lower_mark_eV": null, "upper_mark_eV": -0.6}, "S 3p": {"electrons_per_atom": 4.9, "centre_eV": -1.57, "lower_mark_eV": -4.3, "upper_mark_eV": -0.4}}, "shares_within_0.3_eV_of_the_valence_band_top_percent": {"S 3p": 71, "Tl 6s": 14, "Tl 6p": 10, "the rest": 5}, "shares_within_0.3_eV_of_the_conduction_band_bottom_percent": {"Tl 6p": 49, "Tl 6s": 6, "S 3p": 3, "the rest": 42}, "shares_of_the_highest_filled_state_percent": {"S 3p": 77, "Tl 6s": 13, "Tl 6p": 6, "the rest": 4}, "shares_of_the_lowest_empty_state_percent": {"Tl 6p": 48, "Tl 6s": 7, "S 3p": 2, "the rest": 43}}, "structure": {"cell": {"a": 8.285, "b": 4.257, "c": 12.365}, "sites": [["Fr", "4c", 0.0242, 0.25, 0.1987], ["Tl", "4c", 0.3204, 0.25, 0.9515], ["S", "4c", 0.1539, 0.25, 0.6028]], "relaxed_in": "r²SCAN+rVV10", "starting_structure": "a guess, made by putting other elements into another crystal's structure, with its cell estimated from like compounds, by learned potentials and a fit to DFT's volumes"}, "ground_state": {"method": "r²SCAN+rVV10", "program": "our DFT code", "energy_above_hull_meV_per_atom": 0, "magnetic_order": "none"}, "notes_on_the_results": {"notes": ["Part of Tl 6p lies far down, among the s bands, which pull its lower mark down to −11.6 eV, and can pull its centre too, which comes out at −3.26 eV, so neither is given as a value.", "The rest of the states lies in shells that aren't named, such as most elements' outer s, or in no orbital, as between the atoms. At the conduction-band bottom it is so large that the named shells are a poor description. Most metals' empty p shells aren't projected on, so their neighbours' counts and shares take in part of that weight."]}, "run_times": {"this_property": ["Our DFT code, r²SCAN+rVV10 single point with density of states (12 atoms, 54 k-points, 455-point k-mesh for the density of states): 56 s on 16 vCPUs (Intel Xeon)."]}}